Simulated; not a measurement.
{"series": "Selective deposition: Hf(NEtMe)₄ [tetrakis(ethylmethylamido)hafnium] on a layer of EtOH [ethanol] on each surface", "what_changes": "the surface", "about": "These values are gathered from the members' own records, and the series may have further members that aren't given here. A pair of members is compared in the methods that have both. The methods disagree on it if two put it in opposite orders, each by more than any stated margin, and it's otherwise too close to tell if one is within that margin. Signs are counted likewise. A percentage is null where the mean size is within the margin. Agreement between methods doesn't show that they're right.", "quantities": [{"quantity": "the whole precursor's adsorption energy on the full layer, in eV", "methods_and_checks": ["Plane-wave PAW DFT on slabs in the DFT code. Learned potentials proposed the structures, r²SCAN+rVV10 converged them, and any other method is a single point on those. Energies have no zero-point terms. Each member has the fastest of its searched reactions, by transition-state theory at 250 °C and 10 Pa, so the sort can change along the series. A product can fall back until its by-product leaves, or until a further step uses it up, which is assumed to take a second. An H atom that splits off an arriving molecule on a metal is assumed not to return. The layer is one packing in a small periodic cell, on an ideal slab, and a missing molecule repeats in every cell. A real layer has a range of gaps, and boundaries and dirt, and can spread aside to make room. A co-reactant can also change it, as by hydrolysing a silane's remaining ligands. So these numbers don't say whether a real film grows. No barrier in a layer has been checked against a measurement. Forty cases on layers were searched again, from another seed and with twice the effort. In r²SCAN+rVV10, 76 bound states moved by 0.06 eV on average (5% of the binding), and three were lower by 0.2 to 0.9 eV. 126 reactions' tops moved by 0.15 eV (13% of their mean distance from the gas's level): 12 were lower by 0.2 to 1.3 eV, and 14 higher by 0.2 to 1.0. So the fastest rate at 250 °C moved over a hundredfold on 17 of 75 faces. Both searches share their potentials and their rules for sites, and can miss the same path. These are calculated steps on ideal slabs, and no forecast of whether or where a film grows, even where the methods agree. A rule that we built on such steps called 22 of 50 published cases of selective deposition rightly (44%), where always saying “no selectivity” gets 25."], "members": [{"member": "amorphous HfO₂ with 6.7 OH per nm²", "r²SCAN+rVV10": -0.94, "rev-vdW-DF2": -0.84, "optB88-vdW": -1.29, "HSE06-D3(BJ)": -1.02, "ωB97M-V": -1.08}, {"member": "bare Cu(111)", "r²SCAN+rVV10": -0.73, "rev-vdW-DF2": -0.63, "optB88-vdW": -0.97}, {"member": "bare Ru(0001)", "r²SCAN+rVV10": -0.71, "rev-vdW-DF2": -0.6, "optB88-vdW": -0.94}, {"member": "bare W(110)", "r²SCAN+rVV10": -0.81, "rev-vdW-DF2": -0.66, "optB88-vdW": -1.0}], "agreement": {"margin": 0.1, "all methods": {"on_each_member's_sign": {"agree": 4, "disagree": 0}, "on_each_pair's_order": {"agree": 3, "disagree": 0, "too_close_to_tell": 3}}, "rev-vdW-DF2 against r²SCAN+rVV10": {"on_each_member's_sign": {"agree": 4, "disagree": 0}, "on_each_pair's_order": {"agree": 3, "disagree": 0, "too_close_to_tell": 3}, "mean_difference": 0.115, "mean_absolute_difference_as_percent_of_the_mean_size": 14.4, "mean_absolute_difference_in_changes_between_members_as_percent_of_their_mean_size": 20.8}, "optB88-vdW against r²SCAN+rVV10": {"on_each_member's_sign": {"agree": 4, "disagree": 0}, "on_each_pair's_order": {"agree": 3, "disagree": 0, "too_close_to_tell": 3}, "mean_difference": -0.253, "mean_absolute_difference_as_percent_of_the_mean_size": 31.7, "mean_absolute_difference_in_changes_between_members_as_percent_of_their_mean_size": 63.6}}}, {"quantity": "the energy of the fastest reaction's top on the full layer, from the reactants, in eV"}, {"quantity": "the whole precursor's adsorption energy on the layer with one molecule missing, in eV", "methods_and_checks": ["Plane-wave PAW DFT on slabs in the DFT code. Learned potentials proposed the structures, r²SCAN+rVV10 converged them, and any other method is a single point on those. Energies have no zero-point terms. Each member has the fastest of its searched reactions, by transition-state theory at 250 °C and 10 Pa, so the sort can change along the series. A product can fall back until its by-product leaves, or until a further step uses it up, which is assumed to take a second. An H atom that splits off an arriving molecule on a metal is assumed not to return. The layer is one packing in a small periodic cell, on an ideal slab, and a missing molecule repeats in every cell. A real layer has a range of gaps, and boundaries and dirt, and can spread aside to make room. A co-reactant can also change it, as by hydrolysing a silane's remaining ligands. So these numbers don't say whether a real film grows. No barrier in a layer has been checked against a measurement. Forty cases on layers were searched again, from another seed and with twice the effort. In r²SCAN+rVV10, 76 bound states moved by 0.06 eV on average (5% of the binding), and three were lower by 0.2 to 0.9 eV. 126 reactions' tops moved by 0.15 eV (13% of their mean distance from the gas's level): 12 were lower by 0.2 to 1.3 eV, and 14 higher by 0.2 to 1.0. So the fastest rate at 250 °C moved over a hundredfold on 17 of 75 faces. Both searches share their potentials and their rules for sites, and can miss the same path. These are calculated steps on ideal slabs, and no forecast of whether or where a film grows, even where the methods agree. A rule that we built on such steps called 22 of 50 published cases of selective deposition rightly (44%), where always saying “no selectivity” gets 25."], "members": [{"member": "amorphous HfO₂ with 6.7 OH per nm²", "r²SCAN+rVV10": -0.98, "rev-vdW-DF2": -0.85, "optB88-vdW": -1.32, "HSE06-D3(BJ)": -1.08, "ωB97M-V": -1.14}, {"member": "bare Cu(111)", "r²SCAN+rVV10": -0.96, "rev-vdW-DF2": -0.82, "optB88-vdW": -1.23}, {"member": "bare Ru(0001)", "r²SCAN+rVV10": -0.79, "rev-vdW-DF2": -0.65, "optB88-vdW": -0.98}, {"member": "bare W(110)", "r²SCAN+rVV10": -0.84, "rev-vdW-DF2": -0.72, "optB88-vdW": -1.06}], "agreement": {"margin": 0.1, "all methods": {"on_each_member's_sign": {"agree": 4, "disagree": 0}, "on_each_pair's_order": {"agree": 3, "disagree": 0, "too_close_to_tell": 3}}, "rev-vdW-DF2 against r²SCAN+rVV10": {"on_each_member's_sign": {"agree": 4, "disagree": 0}, "on_each_pair's_order": {"agree": 3, "disagree": 0, "too_close_to_tell": 3}, "mean_difference": 0.133, "mean_absolute_difference_as_percent_of_the_mean_size": 14.8, "mean_absolute_difference_in_changes_between_members_as_percent_of_their_mean_size": 10.1}, "optB88-vdW against r²SCAN+rVV10": {"on_each_member's_sign": {"agree": 4, "disagree": 0}, "on_each_pair's_order": {"agree": 4, "disagree": 0, "too_close_to_tell": 2}, "mean_difference": -0.255, "mean_absolute_difference_as_percent_of_the_mean_size": 28.6, "mean_absolute_difference_in_changes_between_members_as_percent_of_their_mean_size": 72.5}}}, {"quantity": "the energy of the fastest reaction's top on the layer with one molecule missing, from the reactants, in eV"}]}